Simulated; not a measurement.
{"material": "Pn-3m SiC₂N₄(110) on Pbam Ca₂SnO₄(101)", "family": "junctions of semiconductors and insulators", "design": {"substrate": "Ca2SnO4", "film": "SiC2N4", "fit": 1}, "method": "One abrupt interface between two stoichiometric slabs in vacuum, at 0 K, with the film strained to the substrate. Indices are on the axes of each space group's standard setting. Each crystal was relaxed beforehand in r²SCAN+rVV10 in VASP. The learned potential PET-MAD ranked its faces and endings, and with D3 chose the arrangement, and but for magnetic metals and some other magnets set the film's thinning and inner displacements and each slab's far face, which DFT holds as they are. r²SCAN+rVV10 in our DFT code (PAW, 480 eV, dipole correction) relaxed up to 6 Å on each side of the interface, and the same atoms of each slab alone, for up to three pairs of endings. The values are those of the pair with the highest work of separation less the cost of its two cuts, which is the potential's less what the bare slabs gain in DFT. Band edges are those of the unstrained bulk crystals in HSE06, plus any spin–orbit shift from r²SCAN in VASP, lined up by the atoms' potentials in each slab's middle, and followed to the interface along any field there.", "check_against_measurements": {"summary": "The valence offsets were compared with published measurements on 103 pairs, whatever face was measured, and the conduction offsets on 40, many of them derived from measured gaps. They were 0.91 and 0.93 eV off (root mean square). Half of the valence offsets were within 0.38 eV, but 19 missed by over 1 eV, and the worst by 3.9 eV. Sorted afterwards, those with a face that is said to be made neutral by a partly filled plane, or with a warning of a field, did no better than predicting no change, and those with a gap of over 6 eV were about 1.2 eV off. The work and the dipole are unchecked. About a fifth of the library was added after this comparison: most of its magnets, ordered alloys and semimetals, every crystal of over 24 atoms, and those with Pr, Nd or a noble gas.", "properties": {"valence offset": {"bar": "missed, with a mean error in a change of 0.92 eV, against a bar of 0.35 and 1.76 for predicting no change", "least_change_taken_as_resolved": "0.95 eV"}, "conduction offset": {"bar": "missed, with a mean error in a change of 0.70 eV, against a bar of 0.35 and 1.42 for predicting no change", "least_change_taken_as_resolved": "0.95 eV"}}}, "warnings": ["Nothing tests how far the two crystals would react in time, or whether this interface could be grown. Other faces, endings or oxygen contents can give very different values."], "caution": "Some of these results are doubtful; see the notes after them.", "substrate": {"formula": "Ca2SnO4", "space_group": "Pbam", "lattice_lengths_A": [5.748, 9.68, 3.268], "face": "(101)", "cells_in_the_ending": 1, "outer_planes_before_relaxing": "O, CaO at 0.5 Å, CaSn at 0.9 Å, O₂ at 1.3 Å (the cut goes through a plane of O₃, and leaves it partly filled, with O)", "on_the_relaxed_bare_face": "each element's outermost atom lies at a depth of 0.0 Å for O, 0.2 Å for Ca and 0.6 Å for Sn", "hse06_gap_eV": 4.47, "r2scan_rvv10_gap_without_spin_orbit_coupling_eV": 3.46, "spin_orbit_coupling_included": true, "bare_ionisation_energy_eV": 6.29, "bare_electron_affinity_eV": 1.82}, "film": {"formula": "SiC2N4", "space_group": "Pn-3m", "lattice_lengths_A": [6.639, 6.639, 6.639], "face": "(110)", "cells_in_the_ending": 1, "outer_planes_before_relaxing": "N, C at 1.0 Å, N at 2.0 Å (the cut goes through a plane of N₂, and leaves it partly filled, with N)", "on_the_relaxed_bare_face": "each element's outermost atom lies at a depth of 0.0 Å for N, 0.0 Å for C and 0.7 Å for Si", "note": "The lattice lengths are the unstrained crystal's, and the bare levels the strained film's.", "hse06_gap_eV": 5.56, "r2scan_rvv10_gap_without_spin_orbit_coupling_eV": 4.79, "spin_orbit_coupling_included": false, "bare_ionisation_energy_eV": 7.27, "bare_electron_affinity_eV": 1.71}, "fit": "1 cell of SiC₂N₄(110) on 1 of Ca₂SnO₄(101), with [001] along [10-1], in 64.0 Å² and 147 atoms; the film is strained by +3.1% and −0.4% in the plane and −1.4% along its normal", "values": {"valence_offset_eV": -0.32, "conduction_offset_eV": 0.77, "work_of_separation_J_per_m2": 1.5, "shortest_distance_across_A": 1.6, "interface_dipole_eV": 0.66, "alignment": "straddling (type I), with the lower conduction edge in Ca₂SnO₄ and the higher valence edge in Ca₂SnO₄"}, "standard_errors": {}, "definitions": {"valence_offset_eV": "The film's valence edge less the substrate's.", "conduction_offset_eV": "The film's conduction edge less the substrate's.", "work_of_separation_J_per_m2": "The energy to part the interface into two relaxed slabs, with the film still strained.", "shortest_distance_across_A": "The shortest distance between an atom of the substrate and one of the film.", "interface_dipole_eV": "How far joining raises the film's levels against the substrate's, from where a common vacuum level puts them."}, "search": ["the learned potential PET-MAD, with D3's dispersion, relaxed 32 placings, and has a work of separation of 1.52 J/m² for this one", "Ca₂SnO₄ ends, before relaxing and in one cell of its face, in O, CaO at 0.5 Å, CaSn at 0.9 Å, O₂ at 1.3 Å (the cut goes through a plane of O₃, and leaves it partly filled, with O)", "SiC₂N₄ ends, before relaxing and in one cell of its face, in N, C at 1.0 Å, N at 2.0 Å (the cut goes through a plane of N₂, and leaves it partly filled, with N)"], "other_endings": [], "bonding": "shortest distance across 1.60 Å (Si–O, the film's atom first); contacts within 1.17 times their covalent radii and 0.7 Å of both atoms' shortest: Si–O 1.6 per nm² at 1.60 Å, N–Sn 1.6 per nm² at 2.38 Å, N–Ca 6.2 per nm² at 2.56–2.69 Å, C–Ca 1.6 per nm² at 2.79 Å", "structure": {"cell_A": [[6.612, 0.0, 0.0], [0.0, 9.68, 0.0], [0.0, 0.0, 48.0]], "symbols": "O O Ca Sn Ca O O O O Ca Sn Ca O O O O Ca Sn Ca O O O O Ca Sn Ca O O O O Ca Sn Ca O O O O Ca Sn Ca O O O O Ca Sn Ca O O O O Ca Sn Ca O O O O Ca Sn Ca O O O O Ca Sn Ca O O O O Ca Sn Ca O O O O Ca Sn Ca O O O O Ca Sn Ca O O N C N Si Si C C N N N N N N C C N N Si Si C C N N N N N N C C N N Si Si C C N N N N N N C C N N Si Si C C N N N N N C N", "substrate_atoms": 91, "positions_from_the_learned_potential_A": [[1.82, 4.42, 6.52], [5.6, 3.1, 6.52], [2.65, 6.39, 6.75], [6.51, 4.74, 7.08], [3.4, 2.91, 6.98], [0.43, 6.71, 7.18], [4.24, 0.36, 7.69], [4.54, 5.5, 7.68], [1.66, 1.76, 7.96], [5.3, 7.93, 8.09], [2.44, 0.05, 8.54], [6.0, 1.69, 8.32], [2.93, 7.76, 8.59], [0.11, 4.41, 9.11], [0.43, 9.14, 9.11], [4.08, 3.01, 9.28], [1.09, 6.63, 9.55], [4.74, 4.87, 9.71], [1.83, 3.11, 9.91], [5.44, 6.75, 10.12], [2.65, 0.42, 10.54], [2.83, 5.35, 10.51], [0.0, 1.85, 10.72], [3.62, 7.9, 10.97], [0.64, 9.67, 11.17], [4.36, 1.8, 11.31], [1.34, 7.8, 11.55], [5.1, 4.36, 11.78], [5.33, 9.21, 11.91], [2.47, 2.97, 12.17], [6.11, 6.6, 12.36], [3.15, 4.84, 12.56], [0.2, 3.08, 12.76], [3.84, 6.71, 12.95], [0.98, 0.48, 13.2], [1.21, 5.32, 13.34], [4.97, 1.87, 13.59], [2.0, 7.92, 13.78], [5.65, 0.0, 13.98], [2.7, 1.76, 14.18], [6.34, 7.81, 14.37], [3.48, 4.36, 14.63], [3.71, 9.21, 14.76], [0.86, 2.97, 15.01], [4.5, 6.6, 15.2], [1.54, 4.84, 15.4], [5.2, 3.08, 15.6], [2.22, 6.71, 15.79], [5.98, 0.48, 16.05], [6.21, 5.32, 16.18], [3.35, 1.87, 16.43], [0.38, 7.92, 16.62], [4.04, 0.0, 16.82], [1.08, 1.76, 17.02], [4.72, 7.81, 17.21], [1.87, 4.36, 17.47], [2.1, 9.21, 17.6], [5.85, 2.97, 17.85], [2.88, 6.6, 18.04], [6.54, 4.84, 18.24], [3.58, 3.08, 18.44], [0.61, 6.71, 18.63], [4.36, 0.48, 18.89], [4.6, 5.29, 19.0], [1.75, 1.89, 19.25], [5.35, 7.94, 19.51], [2.42, 0.01, 19.65], [6.08, 1.75, 19.87], [3.09, 7.83, 20.06], [0.27, 4.34, 20.29], [0.47, 9.26, 20.33], [4.25, 2.94, 20.71], [1.25, 6.59, 20.86], [4.96, 4.8, 21.07], [1.99, 3.06, 21.25], [5.59, 6.65, 21.48], [2.68, 0.54, 21.71], [2.98, 5.31, 21.74], [0.12, 1.91, 22.17], [3.65, 7.99, 22.4], [0.72, 9.66, 22.41], [4.41, 1.66, 22.79], [1.42, 7.82, 22.77], [5.25, 4.25, 23.16], [5.46, 9.21, 22.99], [2.61, 3.15, 23.55], [6.2, 6.91, 23.71], [3.34, 4.95, 23.73], [0.46, 3.05, 24.1], [4.01, 6.65, 24.31], [1.26, 5.26, 24.78], [1.74, 7.59, 41.48], [2.64, 7.35, 40.75], [3.59, 7.07, 39.98], [4.69, 7.4, 38.85], [0.37, 2.49, 38.41], [5.69, 0.38, 39.1], [6.44, 5.15, 38.6], [5.79, 1.64, 39.16], [5.56, 8.89, 39.06], [0.45, 4.1, 38.38], [5.92, 6.19, 38.78], [1.59, 1.63, 37.69], [4.1, 7.54, 37.25], [2.49, 2.04, 36.95], [3.0, 7.38, 36.76], [3.4, 2.37, 36.27], [1.91, 7.19, 36.27], [4.37, 2.36, 34.9], [0.93, 7.2, 34.9], [5.94, 4.78, 34.9], [5.95, 9.61, 34.89], [0.06, 5.75, 34.91], [5.24, 3.81, 34.9], [0.08, 8.67, 34.89], [5.24, 0.9, 34.9], [1.9, 7.19, 33.52], [3.4, 2.36, 33.53], [2.65, 7.19, 32.58], [2.66, 2.35, 32.58], [3.4, 7.21, 31.64], [1.91, 2.35, 31.64], [4.37, 7.2, 30.27], [0.93, 2.36, 30.27], [5.94, 9.63, 30.27], [5.95, 4.77, 30.26], [0.06, 0.91, 30.28], [5.24, 8.65, 30.27], [0.08, 3.83, 30.26], [5.24, 5.74, 30.27], [1.89, 2.39, 28.85], [3.43, 7.21, 28.85], [2.84, 1.8, 28.41], [2.83, 6.49, 28.09], [3.83, 1.24, 27.98], [2.27, 5.77, 27.3], [4.67, 0.98, 26.54], [0.93, 5.73, 26.28], [6.01, 3.48, 26.64], [6.21, 8.29, 26.52], [6.42, 4.57, 26.94], [5.64, 2.38, 26.24], [0.13, 7.24, 26.22], [5.69, 9.33, 26.8], [3.69, 0.8, 25.18], [2.47, 0.72, 24.92], [1.33, 0.68, 24.56]], "relaxed_positions_A": [[1.82, 4.42, 6.52], [5.6, 3.1, 6.52], [2.65, 6.39, 6.75], [6.51, 4.74, 7.08], [3.4, 2.91, 6.98], [0.43, 6.71, 7.18], [4.24, 0.36, 7.69], [4.54, 5.5, 7.68], [1.66, 1.76, 7.96], [5.3, 7.93, 8.09], [2.44, 0.05, 8.54], [6.0, 1.69, 8.32], [2.93, 7.76, 8.59], [0.11, 4.41, 9.11], [0.43, 9.14, 9.11], [4.08, 3.01, 9.28], [1.09, 6.63, 9.55], [4.74, 4.87, 9.71], [1.83, 3.11, 9.91], [5.44, 6.75, 10.12], [2.65, 0.42, 10.54], [2.83, 5.35, 10.51], [0.0, 1.85, 10.72], [3.62, 7.9, 10.97], [0.64, 9.67, 11.17], [4.36, 1.8, 11.31], [1.34, 7.8, 11.55], [5.1, 4.36, 11.78], [5.33, 9.21, 11.91], [2.47, 2.97, 12.17], [6.11, 6.6, 12.36], [3.15, 4.84, 12.56], [0.2, 3.08, 12.76], [3.84, 6.71, 12.95], [0.98, 0.48, 13.2], [1.21, 5.32, 13.34], [4.97, 1.87, 13.59], [2.0, 7.92, 13.78], [5.65, 0.0, 13.98], [2.7, 1.76, 14.18], [6.34, 7.81, 14.37], [3.48, 4.36, 14.63], [3.71, 9.21, 14.76], [0.86, 2.97, 15.01], [4.5, 6.6, 15.2], [1.54, 4.84, 15.4], [5.2, 3.08, 15.6], [2.22, 6.71, 15.79], [5.98, 0.48, 16.05], [6.21, 5.32, 16.18], [3.35, 1.87, 16.43], [0.38, 7.92, 16.62], [4.04, 0.0, 16.82], [1.08, 1.76, 17.02], [4.72, 7.81, 17.21], [1.87, 4.36, 17.47], [2.1, 9.21, 17.6], [5.85, 2.97, 17.85], [2.88, 6.6, 18.04], [6.54, 4.84, 18.24], [3.58, 3.08, 18.44], [0.61, 6.71, 18.63], [4.36, 0.48, 18.89], [4.6, 5.29, 19.02], [1.75, 1.89, 19.26], [5.35, 7.92, 19.5], [2.42, 0.01, 19.64], [6.07, 1.76, 19.86], [3.09, 7.83, 20.07], [0.27, 4.34, 20.29], [0.47, 9.25, 20.33], [4.25, 2.94, 20.72], [1.25, 6.6, 20.86], [4.97, 4.8, 21.06], [1.98, 3.05, 21.25], [5.59, 6.66, 21.5], [2.67, 0.54, 21.71], [2.99, 5.32, 21.75], [0.12, 1.92, 22.18], [3.65, 7.99, 22.4], [0.71, 9.66, 22.39], [4.39, 1.67, 22.79], [1.42, 7.83, 22.79], [5.26, 4.26, 23.16], [5.46, 9.21, 22.99], [2.62, 3.16, 23.56], [6.2, 6.91, 23.71], [3.36, 4.96, 23.72], [0.46, 3.06, 24.1], [4.02, 6.65, 24.33], [1.26, 5.28, 24.78], [1.73, 7.59, 41.49], [2.63, 7.36, 40.76], [3.58, 7.08, 39.98], [4.68, 7.41, 38.86], [0.36, 2.5, 38.42], [5.68, 0.39, 39.11], [6.42, 5.16, 38.61], [5.78, 1.65, 39.17], [5.55, 8.89, 39.07], [0.43, 4.11, 38.39], [5.9, 6.2, 38.78], [1.58, 1.64, 37.7], [4.08, 7.54, 37.26], [2.47, 2.05, 36.96], [2.98, 7.39, 36.77], [3.38, 2.37, 36.28], [1.9, 7.2, 36.27], [4.36, 2.36, 34.91], [0.91, 7.21, 34.91], [5.92, 4.79, 34.91], [5.93, 9.62, 34.9], [0.04, 5.75, 34.91], [5.22, 3.82, 34.91], [0.07, 8.68, 34.9], [5.22, 0.91, 34.91], [1.88, 7.2, 33.53], [3.39, 2.37, 33.54], [2.64, 7.2, 32.59], [2.65, 2.36, 32.59], [3.38, 7.21, 31.65], [1.9, 2.36, 31.64], [4.36, 7.2, 30.28], [0.91, 2.37, 30.28], [5.92, 9.63, 30.28], [5.93, 4.78, 30.27], [0.04, 0.91, 30.28], [5.22, 8.66, 30.28], [0.07, 3.84, 30.27], [5.22, 5.75, 30.28], [1.88, 2.38, 28.88], [3.44, 7.21, 28.86], [2.83, 1.79, 28.43], [2.84, 6.49, 28.09], [3.8, 1.23, 27.98], [2.27, 5.77, 27.31], [4.65, 0.95, 26.54], [0.93, 5.71, 26.28], [6.01, 3.43, 26.65], [6.19, 8.26, 26.55], [6.44, 4.53, 26.92], [5.62, 2.35, 26.26], [0.11, 7.21, 26.27], [5.67, 9.31, 26.81], [3.66, 0.77, 25.2], [2.44, 0.71, 24.94], [1.3, 0.69, 24.58]], "largest_force_eV_per_A": 0.069}, "notes_on_the_results": {"warnings": ["Ca₂SnO₄'s bare levels, and so the dipole, are those of its partly filled plane, and may be far from a real surface's. So may the line-up, where the crystals hardly bond.", "Alone, the slab of SiC₂N₄ has states deep in its gap, as a face that isn't fully reconstructed does. Its bare levels, the dipole and the work may therefore be far from a real surface's, and so may the line-up where the crystals hardly bond.", "The joined cell has rearranged, moving an atom of N in SiC₂N₄ by 2.8 Å, and another search could end elsewhere.", "Alone, the slab of SiC₂N₄ has rearranged, moving an atom of N by 4.2 Å. Its bare levels are that slab's, and the work is measured against it.", "In the joined cell, through much of the slab of SiC₂N₄, some distances between neighbours have changed by about 1.0 Å beyond any strain, so it may no longer have the structure that is named."]}, "run_times": ["structure search with the learned potential PET-MAD and D3 (147 atoms): 525 s on 16 vCPUs (AMD EPYC).", "r²SCAN+rVV10 potentials and edges of a bulk crystal in our DFT code, 2 runs (14 atoms): 5 to 17 s each on 16 vCPUs (AMD EPYC, Intel Xeon).", "HSE06 band edges of a bulk crystal in our DFT code, 2 runs (14 atoms): 7 to 13 s each on 16 vCPUs (AMD EPYC).", "r²SCAN+rVV10 relaxation of a slab in our DFT code, 3 runs (56 to 147 atoms): 64 to 772 s each on 16 vCPUs (Intel Xeon).", "r²SCAN+rVV10 single point of a slab in our DFT code, 3 runs (56 to 147 atoms): 13 to 117 s each on 16 vCPUs (AMD EPYC)."]}